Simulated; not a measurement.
{"subject": "Segregation of Mo to the Σ27 (115)[1-10] symmetric tilt boundary of Cu (fcc)", "series": ["Guests at the Σ27 (115)[1-10] symmetric tilt boundary of Cu (fcc), in which the guest changes", "Mo at the grain boundaries of Cu (fcc), in which the boundary changes", "Mo at the Σ27 (115)[1-10] symmetric tilt boundary of fcc metals, in which the host changes"], "method": "Plane-wave PAW r²SCAN, at a cutoff of 450 eV, with no spin–orbit coupling, zero-point energy or entropy. The periodic cell has 216 sites and one guest for every 1.00 nm² of the boundary, 7.6 Å from its images. Its size is fixed, and its second boundary, whose atoms are held, is 12.5 Å away. The learned potential PET-MAD proposed forms at the boundary from 25 starts. r²SCAN relaxed 7 of those forms, mostly the likeliest to be lowest. The perfect crystal, in a cell of 108 sites, was searched likewise. The starts had the guest both on sites and in holes, and an atom that it replaces goes to the perfect crystal. A guest beside a vacancy wasn't tried, and a large one may lie lower there. Relaxations ran to 0.015 eV/Å, looser than the program's default, on 3 k-points with a Gaussian smearing of 0.25 eV. Each energy is a single point on 24 k-points, at a smearing of 0.15 eV, with a search for lower electronic states, extrapolated to no smearing. In those the program solves a few k-points and interpolates to the rest, which isn't its default, and the search's trials take a coarser mesh. The other cells' meshes are about as dense. The other methods are such single points on r²SCAN's lowest structures, scaled to their own volume of Cu: PBEsol (360 eV, lengths × 0.9964) and RPBE (360 eV, lengths × 1.0269). Neighbours are an element's atoms up to 1.25 times as far as its nearest. A segregation energy is a form's energy less that of the guest's lowest form in the perfect crystal, so a negative one means that the boundary binds it. Whether the guest would dissolve or precipitate isn't tested.", "known_errors": "In our tests on 14 cases in metals, twice the area moved the lowest segregation energy by 0.04 eV on average (6% of the mean size, and at most 0.20 eV), and the change in the work of separation by 0.05 eV on average (5% of the mean size, and at most 0.39 eV). Harder searches on other potentials found a form over 0.05 eV lower, in the bulk or at the boundary, in none of 40 random cases, and on the faces in 1 of 40.", "lab_check": "This sort missed its lab check, of segregation energies in metals. Differences between guests' enthalpies in one metal were off by 0.43 eV, or 139% of their measured size. The median of three of our higher-energy boundaries stood for a polycrystal. Ours is the lowest site's energy at 0 K, while a measurement is made hot, and averages over many sites.", "clean_boundary": {"method": "r²SCAN", "crystal": "fcc", "sigma": 27, "disorientation_deg": 31.59, "energy_J_m2": 0.767, "excess_volume_A": 0.1, "work_of_separation_J_m2": 3.08, "roomiest_hole_radius_A": 1.9, "roomiest_hole_radius_in_the_bulk_A": 1.79, "repeat_in_coincidence_cells": 2, "found_by": "A search of 4,129 trials on interatomic potentials, ranked by the learned PET-MAD, varied the grains' slide, the boundary's number of atoms and its repeat, at the crystal's composition. r²SCAN relaxed the lowest candidates, and this is the lowest of those that ended soundly, or the simplest that ties with it. Another form lies within 3% of its energy."}, "in_the_perfect_crystal": [{"form": "in place of Cu", "r²SCAN": {"site_without_the_guest": {"neighbours": "12 Cu at a mean 2.53 Å", "Voronoi_volume_A3": 11.4}, "guest_to_neighbours_A": {"Cu": [2.57, 2.57, 2.57, 2.57, 2.57, 2.57, 2.57, 2.57, 2.57, 2.57, 2.57, 2.57]}, "guest_Voronoi_volume_A3": 12.0, "largest_move_of_the_host_A": 0.05, "guest_Bader_charge_e": 0.55, "guest_Hirshfeld_moment_muB": 0.0}, "PBEsol": {"guest_Hirshfeld_moment_muB": 0.0}, "RPBE": {"guest_Hirshfeld_moment_muB": 0.0}}], "at_the_boundary": [{"form": "in place of Cu, 3.0 Å from the plane (the roomiest site)", "such_places_per_nm2": 6.02, "r²SCAN": {"site_without_the_guest": {"neighbours": "13 Cu at a mean 2.64 Å", "Voronoi_volume_A3": 12.6}, "guest_to_neighbours_A": {"Cu": [2.55, 2.56, 2.64, 2.65, 2.66, 2.68, 2.69, 2.69, 2.69, 2.7, 2.7, 2.74, 2.82]}, "guest_Voronoi_volume_A3": 13.1, "largest_move_of_the_host_A": 0.1, "guest_Bader_charge_e": 0.59, "guest_Hirshfeld_moment_muB": 0.97, "segregation_energy_eV": -0.46}, "PBEsol": {"guest_Hirshfeld_moment_muB": 0.0}, "RPBE": {"guest_Hirshfeld_moment_muB": 0.17}}, {"form": "in place of Cu, 1.0 Å from the plane", "such_places_per_nm2": 6.02, "r²SCAN": {"site_without_the_guest": {"neighbours": "12 Cu at a mean 2.57 Å", "Voronoi_volume_A3": 12.0}, "guest_to_neighbours_A": {"Cu": [2.55, 2.55, 2.57, 2.58, 2.58, 2.6, 2.6, 2.65, 2.67, 2.68, 2.72, 2.73]}, "guest_Voronoi_volume_A3": 12.8, "largest_move_of_the_host_A": 0.15, "guest_Bader_charge_e": 0.58, "guest_Hirshfeld_moment_muB": 0.64, "segregation_energy_eV": -0.24}}, {"form": "in place of Cu, 2.0 Å from the plane", "such_places_per_nm2": 6.02, "r²SCAN": {"site_without_the_guest": {"neighbours": "12 Cu at a mean 2.56 Å", "Voronoi_volume_A3": 11.7}, "guest_to_neighbours_A": {"Cu": [2.5, 2.51, 2.55, 2.55, 2.57, 2.6, 2.6, 2.63, 2.63, 2.66, 2.66, 2.84]}, "guest_Voronoi_volume_A3": 12.4, "largest_move_of_the_host_A": 0.12, "guest_Bader_charge_e": 0.56, "guest_Hirshfeld_moment_muB": 0.46, "segregation_energy_eV": -0.11}}, {"form": "in place of Cu, 2.6 Å from the plane", "such_places_per_nm2": 6.02, "r²SCAN": {"site_without_the_guest": {"neighbours": "12 Cu at a mean 2.54 Å", "Voronoi_volume_A3": 11.5}, "guest_to_neighbours_A": {"Cu": [2.55, 2.55, 2.55, 2.55, 2.56, 2.57, 2.57, 2.6, 2.6, 2.61, 2.61, 2.65]}, "guest_Voronoi_volume_A3": 12.2, "largest_move_of_the_host_A": 0.08, "guest_Bader_charge_e": 0.55, "guest_Hirshfeld_moment_muB": 0.0, "segregation_energy_eV": -0.04}}, {"form": "in place of Cu, 0.3 Å from the plane", "such_places_per_nm2": 6.02, "r²SCAN": {"site_without_the_guest": {"neighbours": "12 Cu at a mean 2.55 Å", "Voronoi_volume_A3": 11.5}, "guest_to_neighbours_A": {"Cu": [2.52, 2.52, 2.54, 2.55, 2.57, 2.57, 2.59, 2.59, 2.6, 2.6, 2.67, 2.85, 3.1]}, "guest_Voronoi_volume_A3": 12.3, "largest_move_of_the_host_A": 0.14, "guest_Bader_charge_e": 0.56, "guest_Hirshfeld_moment_muB": 0.4, "segregation_energy_eV": -0.01}}, {"form": "in place of Cu, 1.0 Å from the plane", "such_places_per_nm2": 6.02, "r²SCAN": {"site_without_the_guest": {"neighbours": "12 Cu at a mean 2.53 Å", "Voronoi_volume_A3": 11.4}, "guest_to_neighbours_A": {"Cu": [2.47, 2.47, 2.54, 2.55, 2.55, 2.56, 2.57, 2.57, 2.63, 2.63, 2.78, 2.78, 3.01]}, "guest_Voronoi_volume_A3": 12.2, "largest_move_of_the_host_A": 0.16, "guest_Bader_charge_e": 0.56, "guest_Hirshfeld_moment_muB": 0.59, "segregation_energy_eV": 0.08}}, {"form": "in place of Cu, 2.3 Å from the plane (the tightest site)", "such_places_per_nm2": 6.02, "r²SCAN": {"site_without_the_guest": {"neighbours": "12 Cu at a mean 2.50 Å", "Voronoi_volume_A3": 11.0}, "guest_to_neighbours_A": {"Cu": [2.49, 2.49, 2.54, 2.54, 2.55, 2.55, 2.55, 2.56, 2.57, 2.58, 2.58, 2.62]}, "guest_Voronoi_volume_A3": 11.8, "largest_move_of_the_host_A": 0.15, "guest_Bader_charge_e": 0.56, "guest_Hirshfeld_moment_muB": 0.19, "segregation_energy_eV": 0.26}}], "lowest_form": {"segregation_energy_eV": {"r²SCAN": -0.46, "PBEsol": -0.45, "RPBE": -0.3}, "agreement": "The methods agree on the sign. In r²SCAN, PBEsol and RPBE the boundary binds the guest. They span 0.16 eV, or 35% of the largest."}, "cohesion": {"method": "The cell is parted at the weakest cut that was found for the clean boundary (others may be as weak) by 13 Å of vacuum, with a dipole correction, and relaxed. The change in the work of separation is the guest's energy on the faces less that in its lowest form at the boundary (Rice and Wang's measure), so a positive one strengthens it and a negative one embrittles it. This is ideal brittle parting, with no plasticity, and it matters only as far as the guest gathers there. r²SCAN relaxed 3 of the potential's forms on the faces.", "lab_check": "This sort passed its lab check, of the sign of a guest's effect on cohesion in metals. Most of those measurements are loose, and the size of the change is unchecked.", "with_the_guest_in_its_lowest_form_on_or_just_under_either_face": {"form": "in place of Cu, 2.4 Å beneath the outermost plane of a face", "r²SCAN": {"site_without_the_guest": {"neighbours": "12 Cu at a mean 2.53 Å", "Voronoi_volume_A3": 11.4}, "guest_to_neighbours_A": {"Cu": [2.47, 2.47, 2.54, 2.55, 2.59, 2.59, 2.59, 2.6, 2.6, 2.6, 2.62, 2.67]}, "guest_Voronoi_volume_A3": 12.0, "largest_move_of_the_host_A": 0.14, "guest_Bader_charge_e": 0.56, "guest_Hirshfeld_moment_muB": 0.0, "change_in_work_function_eV": -0.06, "segregation_energy_eV": -0.19}, "PBEsol": {"guest_Hirshfeld_moment_muB": 0.0}, "RPBE": {"guest_Hirshfeld_moment_muB": 0.0}, "change_in_work_of_separation_eV_per_guest": {"r²SCAN": 0.28, "PBEsol": 0.25, "RPBE": 0.12}, "at_this_coverage": {"r²SCAN": {"J_m2": 0.05, "percent_of_the_clean_work": 1.5}}, "agreement": "The methods agree on the sign. In r²SCAN, PBEsol and RPBE it raises the work of separation of the boundary. They span 0.16 eV, or 57% of the largest."}, "with_the_guest_left_where_that_cut_finds_it": "That cut misses the guest, which stays 3.0 Å under a face."}, "structure": {"about": "The lowest form at the boundary, relaxed in r²SCAN, in Å, from the guest outwards. The boundary is normal to z.", "cell": [[7.585, 0.0, 0.0], [0.0, 13.138, 0.0], [0.0, 0.0, 24.966]], "atoms": "Mo 0.00 0.00 0.00; Cu 2.55 -0.01 -0.01; Cu -2.56 -0.01 -0.01; Cu 1.26 -2.10 1.00; Cu -1.28 -2.09 1.00; Cu -0.01 2.64 0.33; Cu 1.26 1.26 2.01; Cu -1.28 1.25 2.01; Cu 1.27 -0.65 -2.28; Cu -1.27 -0.66 -2.28; Cu 1.27 1.72 -1.65; Cu -1.27 1.72 -1.65; Cu -0.01 -2.47 -1.18; Cu -0.01 -0.83 2.69; Cu 2.52 2.60 0.33; Cu -2.54 2.60 0.33; Cu 2.52 -2.44 -1.17; Cu -2.53 -2.45 -1.17; Cu 2.51 -0.82 2.68; Cu -2.53 -0.83 2.68; Cu 0.00 1.02 -3.71; Cu 3.78 -2.06 0.98; Cu 3.78 1.23 1.98; Cu 3.79 1.70 -1.64; Cu 3.79 -0.66 -2.28; Cu 1.25 -4.30 -0.10; Cu -1.28 -4.30 -0.10; Cu 1.25 4.16 -1.28; Cu -1.28 4.16 -1.28; Cu -0.01 -4.07 2.05; Cu 1.24 3.78 2.26; Cu 0.00 -1.40 -4.36; Cu -1.28 3.78 2.26; Cu 1.25 0.52 4.38; Cu -1.28 0.52 4.38; Cu -2.53 1.02 -3.71; Cu 2.53 1.02 -3.71; Cu 1.26 -3.16 -3.27; Cu -1.27 -3.16 -3.27; Cu -0.01 3.41 -3.29; Cu -0.02 2.61 3.96; Cu 1.25 -2.81 3.68; Cu -1.28 -2.81 3.68; Cu -0.02 5.11 0.67; Cu 2.52 -4.07 2.05; Cu -2.55 -4.07 2.05; Cu -2.53 -1.40 -4.36; Cu 2.53 -1.40 -4.36; Cu 2.51 2.61 3.95; Cu 2.53 3.41 -3.28; Cu -2.54 3.41 -3.28; Cu -2.55 2.61 3.96; Cu -0.01 -4.93 -2.19; Cu -0.02 -1.44 5.25; Cu 2.51 5.09 0.66; Cu 3.78 -4.29 -0.10; Cu -2.55 5.09 0.66; Cu 3.78 4.14 -1.28; Cu 3.77 3.76 2.25; Cu 3.78 0.52 4.36; Cu -1.25 0.25 -5.70; Cu 1.27 0.25 -5.70; Cu 3.79 -3.15 -3.25; Cu 2.52 -4.92 -2.18; Cu -2.54 -4.93 -2.18; Cu 3.78 -2.79 3.67; Cu 2.51 -1.44 5.24; Cu -2.55 -1.44 5.24; Cu -1.26 2.66 -5.28; Cu 1.27 2.66 -5.28; Cu 1.26 -6.12 1.58; Cu -1.29 -6.12 1.58; Cu -0.01 5.79 -2.86; Cu -0.01 5.71 3.27; Cu 0.00 -3.88 -5.34; Cu 1.25 2.32 6.08; Cu -1.28 2.32 6.08; Cu 1.25 6.56 -0.85; Cu -1.28 6.56 -0.85; Cu 1.26 -5.38 3.99; Cu -1.28 -5.38 3.99; Cu -3.78 0.25 -5.70; Cu -0.01 -3.94 5.60; Cu -1.26 -2.05 -6.43; Cu 1.27 -2.05 -6.43; Cu 1.24 0.01 6.79; Cu -1.29 0.01 6.79; Cu 2.52 5.79 -2.85; Cu 1.25 4.59 5.05; Cu -1.28 4.59 5.05; Cu -2.54 5.79 -2.85; Cu -3.79 2.66 -5.29; Cu 2.52 5.70 3.27; Cu -2.55 5.70 3.27; Cu 2.53 -3.87 -5.33; Cu -2.53 -3.87 -5.34; Cu 1.26 5.10 -4.92; Cu -1.27 5.10 -4.92; Cu 1.26 -5.68 -4.27; Cu -1.28 -5.68 -4.27; Cu 2.52 -3.93 5.60; Cu -2.54 -3.93 5.60; Cu 3.78 -6.13 1.58; Cu 0.01 1.71 -7.23; Cu 3.78 2.32 6.08; Cu 3.78 6.56 -0.85; Cu 1.25 -2.39 7.20; Cu 3.78 -5.38 3.99; Cu -1.28 -2.39 7.20; Cu -3.79 -2.05 -6.44; Cu 3.77 0.02 6.79; Cu 3.78 4.59 5.05; Cu -2.52 1.71 -7.23; Cu 2.54 1.71 -7.23; Cu 3.79 5.10 -4.92; Cu 3.78 -5.68 -4.27; Cu 0.00 4.21 -6.88; Cu -1.26 -0.22 -8.12; Cu 1.27 -0.22 -8.12; Cu -0.01 4.14 7.17; Cu -0.01 1.65 8.15; Cu -2.53 4.21 -6.88; Cu 2.53 4.21 -6.88; Cu 3.78 -2.39 7.20; Cu 2.52 4.14 7.17; Cu -2.54 4.14 7.17; Cu 2.51 1.65 8.15; Cu -2.54 1.65 8.15; Cu -1.26 -4.30 -7.48; Cu 1.27 -4.30 -7.48; Cu -0.01 -0.76 8.79; Cu -0.01 -6.52 6.00; Cu 0.01 -2.30 -8.56; Cu -3.79 -0.22 -8.12; Cu 1.26 -4.82 7.58; Cu -1.27 -4.82 7.57; Cu 0.00 -6.33 -6.51; Cu 2.51 -0.76 8.79; Cu -2.54 -0.76 8.79; Cu 2.52 -6.52 6.00; Cu -2.53 -6.52 6.00; Cu -2.52 -2.30 -8.56; Cu 2.53 -2.30 -8.56; Cu -1.26 3.07 -8.80; Cu 1.27 3.07 -8.80; Cu -3.79 -4.30 -7.48; Cu 2.53 -6.33 -6.51; Cu -2.53 -6.33 -6.51; Cu 0.00 -3.15 9.21; Cu 3.79 -4.82 7.58; Cu 0.01 1.11 -9.80; Cu 1.26 3.41 9.23; Cu -1.27 3.41 9.23; Cu 2.53 -3.15 9.21; Cu -2.53 -3.15 9.21; Cu -3.79 3.07 -8.80; Cu -2.52 1.11 -9.80; Cu 2.53 1.11 -9.80; Cu -1.26 5.95 8.21; Cu 1.26 5.95 8.21; Cu -1.26 5.62 -8.51; Cu 1.27 5.62 -8.51; Cu 1.25 0.89 10.23; Cu -1.27 0.89 10.23; Cu 3.79 3.41 9.23; Cu -1.26 -0.95 -10.52; Cu 1.27 -0.95 -10.52; Cu 0.01 -5.46 -9.23; Cu 3.79 5.95 8.21; Cu -3.79 5.62 -8.51; Cu -1.26 -3.50 -10.23; Cu 1.27 -3.50 -10.23; Cu 3.78 0.89 10.22; Cu -2.52 -5.46 -9.23; Cu 2.53 -5.46 -9.23; Cu 1.26 -1.47 10.85; Cu -1.27 -1.47 10.85; Cu 0.00 -5.53 9.64; Cu -3.79 -0.95 -10.52; Cu 0.01 4.27 -10.47; Cu -2.53 -5.53 9.64; Cu 2.53 -5.53 9.64; Cu -3.79 -3.50 -10.23; Cu 0.00 5.19 10.29; Cu 3.79 -1.47 10.85; Cu -2.52 4.27 -10.47; Cu 2.53 4.27 -10.47; Cu 0.00 2.69 11.29; Cu -2.53 5.19 10.28; Cu 2.53 5.19 10.28; Cu -1.26 2.27 -11.55; Cu 1.27 2.27 -11.55; Cu 2.53 2.70 11.29; Cu -2.53 2.70 11.29; Cu -1.26 -3.90 11.21; Cu 1.27 -3.90 11.21; Cu -3.79 2.27 -11.55; Cu 0.00 -2.36 -12.15; Cu 0.00 0.23 12.45; Cu -3.79 -3.90 11.22; Cu -2.53 -2.36 -12.15; Cu 2.53 -2.36 -12.15; Cu -1.26 6.34 -10.91; Cu 1.27 6.34 -10.91; Cu 2.53 0.23 12.45; Cu -2.53 0.23 12.45; Cu 0.01 -4.85 -11.81; Cu -2.52 -4.85 -11.80; Cu 2.54 -4.85 -11.80; Cu -3.79 6.34 -10.91; Cu -1.26 4.53 12.36; Cu 1.27 4.53 12.36; Cu -1.25 -6.31 11.63; Cu 1.28 -6.31 11.63; Cu -3.79 4.53 12.36; Cu -3.78 -6.31 11.63"}, "run_times": ["relaxations with the learned potential PET-MAD, which propose the guest's sites, 3 runs (108 to 216 atoms): 74 to 368 s each on 16 vCPUs (AMD EPYC, Intel Xeon).", "r²SCAN relaxation, 4 runs (108 to 109 atoms): 95 to 525 s each on 8 vCPUs (AMD EPYC).", "r²SCAN single point, with a search for lower electronic states, in the DFT code (108 atoms): 354 s on 16 vCPUs (AMD EPYC).", "r²SCAN single point, with a search for lower electronic states, in the DFT code, 13 runs (108 to 216 atoms): 52 to 161 s each on one H100.", "PBEsol stresses of the perfect crystal, for its lattice, in the DFT code (1 atoms): 4 s on 16 vCPUs (AMD EPYC).", "PBEsol single point, with a search for lower electronic states, in the DFT code, 2 runs (108 atoms): 319 to 643 s each on 8 vCPUs (AMD EPYC).", "RPBE stresses of the perfect crystal, for its lattice, in the DFT code (1 atoms): 5 s on 16 vCPUs (AMD EPYC).", "RPBE single point, with a search for lower electronic states, in the DFT code, 2 runs (108 atoms): 466 to 953 s each on 8 vCPUs (AMD EPYC).", "r²SCAN relaxation, 10 runs (216 atoms): 172 to 1,415 s each on 16 vCPUs (AMD EPYC, AMD EPYC 9755, Intel Xeon).", "PBEsol single point, with a search for lower electronic states, in the DFT code, 4 runs (216 atoms): 31 to 41 s each on one H100.", "PBEsol single point, with a search for lower electronic states, in the DFT code (216 atoms): 695 s on 16 vCPUs (AMD EPYC).", "RPBE single point, with a search for lower electronic states, in the DFT code, 4 runs (216 atoms): 41 to 58 s each on one H100.", "RPBE single point, with a search for lower electronic states, in the DFT code (216 atoms): 2,165 s on 16 vCPUs (Intel Xeon).", "r²SCAN relaxation, 5 runs (216 atoms): 16 to 62 s each on one H100.", "r²SCAN single point, with a search for lower electronic states, in the DFT code (216 atoms): 1,281 s on 32 vCPUs (AMD EPYC)."]}